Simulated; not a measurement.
{"material": "Fm-3m Ir₂P(110) on P6₃mc AlN(11-20)", "family": "metals on semiconductors and insulators", "design": {"substrate": "AlN", "film": "Ir2P", "fit": 1}, "method": "One abrupt interface between two stoichiometric slabs in vacuum, at 0 K, with the film strained to the substrate. Indices are on the axes of each space group's standard setting. Each crystal was relaxed beforehand in r²SCAN+rVV10 in VASP. The learned potential PET-MAD ranked its faces and endings, and with D3 chose the arrangement, and but for magnetic metals and some other magnets set the film's thinning and inner displacements and each slab's far face, which DFT holds as they are. r²SCAN+rVV10 in our DFT code (PAW, 480 eV, dipole correction) relaxed up to 6 Å on each side of the interface, and the same atoms of each slab alone, for up to three pairs of endings. The values are those of the pair with the highest work of separation less the cost of its two cuts, which is the potential's less what the bare slabs gain in DFT. Band edges are those of the unstrained bulk crystals in HSE06, plus any spin–orbit shift from r²SCAN in VASP, lined up by the atoms' potentials in each slab's middle, and followed to the interface along any field there.", "check_against_measurements": {"summary": "The barriers were compared with published measurements on 249 pairs, whatever face was measured and with a pair's two barriers related by its measured gap, and were 0.45 eV off for electrons and 0.53 for holes (root mean square), with the largest misses on wide gaps. Their differences between two substrates under one metal beat predicting none, though for electrons only narrowly without the gaps of over 5 eV, but those between two metals on one substrate didn't: they were 0.44 eV off against 0.38, though 70% of those measured at 0.2 eV or more had the right sign. The works were compared with those of 62 pairs, mostly from liquid drops on ceramics or glass and then raised by 28% (the median by which the solid metals' calculated surface energies exceed their liquids' measured surface tensions), and were 0.76 J/m² too high on average, most of all on nitrides, SiC and diamond, and their differences were worse than predicting none (1.04 against 0.54 J/m²). The dipole is unchecked. Where two metals' barriers were calculated to differ by 0.65 eV or more, the measured difference was typically a third of that, so a ranking of metals is the calculation's, and may not hold in real contacts. The 25 electron barriers that were calculated at 0.6 eV or less, with 1.5 eV or more for holes, were 0.5 eV too low on average. About a fifth of the library was added after this comparison: most of its magnets, ordered alloys and semimetals, every crystal of over 24 atoms, and those with Pr, Nd or a noble gas. Eleven electron barriers with those metals, seven of them Cr's, were then 0.77 eV off, or 0.43 without Cr on BN, which was 2.2 eV too low. Three more were stopped unfinished.", "properties": {"electron barrier": {"bar": "missed, with an error in a change of substrate of 0.63 eV, against a bar of 0.40 and 1.31 for predicting no change", "least_change_taken_as_resolved": "0.65 eV"}, "hole barrier": {"bar": "missed, with an error in a change of substrate of 0.80 eV, against a bar of 0.40 and 1.71 for predicting no change", "least_change_taken_as_resolved": "0.8 eV"}}, "failed": {"a barrier's change between two metals on one substrate": "an error of 0.44 eV, against a bar of 0.40 and 0.38 for predicting no change", "work of separation": "an error in a change of 1.04 J/m², against a bar of 0.45 and 0.54 for predicting no change"}}, "known_limit": "Against measurements of liquid metals on crystals with a gap, this method's works of separation did worse than predicting no change. They are those of ideal, clean faces, and can be many times the measured ones, above all on diamond, SiC and nitrides.", "warnings": ["Nothing tests how far the two crystals would react in time, or whether this interface could be grown. Other faces, endings or oxygen contents can give very different values."], "substrate": {"formula": "AlN", "space_group": "P6_3mc", "lattice_lengths_A": [3.102, 3.102, 4.972], "face": "(11-20)", "cells_in_the_ending": 1, "outer_planes_before_relaxing": "Al₂N₂, Al₂N₂ at 1.6 Å", "on_the_relaxed_bare_face": "each element's outermost atom lies at a depth of 0.0 Å for N and 0.2 Å for Al", "hse06_gap_eV": 5.64, "r2scan_rvv10_gap_without_spin_orbit_coupling_eV": 4.88, "spin_orbit_coupling_included": false, "bare_ionisation_energy_eV": 6.84, "bare_electron_affinity_eV": 1.2}, "film": {"formula": "Ir2P", "space_group": "Fm-3m", "lattice_lengths_A": [5.531, 5.531, 5.531], "face": "(110)", "cells_in_the_ending": 1, "outer_planes_before_relaxing": "Ir₂P, Ir₂P at 2.0 Å", "on_the_relaxed_bare_face": "each element's outermost atom lies at a depth of 0.0 Å for P and 0.1 Å for Ir", "note": "The lattice lengths are the unstrained crystal's, and the bare levels the strained film's.", "bare_work_function_eV": 5.18}, "fit": "4 cells of Ir₂P(110) on 3 of AlN(11-20), with [001] along [1-100], in 80.1 Å² and 216 atoms; the film is strained by −2.9% and −4.7% in the plane and +4.4% along its normal", "values": {"electron_barrier_eV": 3.03, "hole_barrier_eV": 2.61, "work_of_separation_J_per_m2": 2.4, "shortest_distance_across_A": 2.11, "interface_dipole_eV": 0.95}, "standard_errors": {}, "definitions": {"electron_barrier_eV": "The substrate's conduction edge less the Fermi level.", "hole_barrier_eV": "The Fermi level less the substrate's valence edge.", "work_of_separation_J_per_m2": "The energy to part the interface into two relaxed slabs, with the film still strained.", "shortest_distance_across_A": "The shortest distance between an atom of the substrate and one of the film.", "interface_dipole_eV": "How far joining raises the film's levels against the substrate's, from where a common vacuum level puts them."}, "search": ["the learned potential PET-MAD, with D3's dispersion, relaxed 32 placings, and has a work of separation of 2.40 J/m² for this one", "AlN ends, before relaxing and in one cell of its face, in Al₂N₂, Al₂N₂ at 1.6 Å", "Ir₂P ends, before relaxing and in one cell of its face, in Ir₂P, Ir₂P at 2.0 Å"], "other_endings": [], "bonding": "shortest distance across 2.11 Å (Ir–N, the film's atom first); contacts within 1.17 times their covalent radii and 0.7 Å of both atoms' shortest: Ir–N 7.5 per nm² at 2.11–2.31 Å, Ir–Al 7.5 per nm² at 2.43–2.63 Å", "structure": {"cell_A": [[0.0, 5.372, 0.0], [-14.915, 0.0, 0.0], [0.0, 0.0, 43.2]], "symbols": "Al Al N N Al Al N N Al Al N N Al Al N N Al Al N N Al Al N N Al Al N N Al Al N N Al Al N N Al Al N N Al Al N N Al Al N N Al Al N N Al Al N N Al Al N N Al Al N N Al Al N N Al Al N N Al Al N N Al Al N N Al Al N N Al Al N N Al Al N N Al Al N N Al Al N N Al Al N N Al Al N N Al Al N N Al Al N N Al Al N N Al Al N N Al Al N N Al Al N N Al Al N N Al Al N N Al Al N N Ir Ir P Ir Ir P Ir Ir P Ir Ir P Ir Ir P Ir Ir P Ir Ir P Ir Ir P Ir Ir P Ir Ir P Ir Ir P Ir Ir P Ir Ir P Ir Ir P Ir Ir P Ir Ir P Ir Ir P Ir Ir P Ir Ir P Ir Ir P Ir Ir P Ir Ir P Ir Ir P Ir Ir P", "substrate_atoms": 144, "positions_from_the_learned_potential_A": [[-5.07, 0.73, 7.12], [-7.56, 4.64, 7.12], [-6.84, 0.9, 6.95], [-9.32, 4.48, 6.95], [-4.97, 3.57, 8.43], [-7.46, 1.8, 8.44], [-6.87, 3.58, 8.47], [-9.35, 1.79, 8.47], [-4.98, 0.89, 10.05], [-7.47, 4.48, 10.05], [-6.88, 0.91, 10.03], [-9.37, 4.47, 10.03], [-4.98, 3.58, 11.58], [-7.47, 1.79, 11.58], [-6.88, 3.58, 11.58], [-9.36, 1.79, 11.58], [-4.98, 0.9, 13.13], [-7.47, 4.48, 13.13], [-6.88, 0.9, 13.13], [-9.36, 4.48, 13.13], [-4.98, 3.58, 14.68], [-7.47, 1.79, 14.68], [-6.88, 3.58, 14.68], [-9.36, 1.79, 14.68], [-4.98, 0.9, 16.23], [-7.47, 4.48, 16.23], [-6.88, 0.9, 16.23], [-9.36, 4.48, 16.23], [-4.98, 3.58, 17.78], [-7.47, 1.79, 17.78], [-6.88, 3.58, 17.78], [-9.36, 1.79, 17.78], [-4.98, 0.89, 19.33], [-7.46, 4.47, 19.32], [-6.88, 0.89, 19.33], [-9.36, 4.48, 19.32], [-4.98, 3.56, 20.87], [-7.47, 1.78, 20.87], [-6.87, 3.57, 20.87], [-9.37, 1.78, 20.89], [-4.99, 0.85, 22.46], [-7.44, 4.47, 22.42], [-6.88, 0.88, 22.43], [-9.31, 4.48, 22.37], [-4.96, 3.49, 23.95], [-7.54, 1.77, 23.95], [-6.83, 3.49, 23.89], [-9.43, 1.74, 23.94], [-0.1, 0.73, 7.12], [-2.59, 4.64, 7.12], [-1.86, 0.9, 6.95], [-4.35, 4.48, 6.95], [-14.91, 3.57, 8.43], [-2.48, 1.8, 8.44], [-1.89, 3.58, 8.47], [-4.38, 1.79, 8.47], [-0.01, 0.89, 10.05], [-2.49, 4.48, 10.05], [-1.91, 0.91, 10.03], [-4.39, 4.47, 10.03], [-0.01, 3.58, 11.58], [-2.49, 1.79, 11.58], [-1.9, 3.58, 11.58], [-4.39, 1.79, 11.58], [-0.01, 0.9, 13.13], [-2.49, 4.48, 13.13], [-1.91, 0.9, 13.13], [-4.39, 4.48, 13.13], [-0.01, 3.58, 14.68], [-2.49, 1.79, 14.68], [-1.91, 3.58, 14.68], [-4.39, 1.79, 14.68], [-0.01, 0.9, 16.23], [-2.49, 4.48, 16.23], [-1.91, 0.9, 16.23], [-4.39, 4.48, 16.23], [-0.01, 3.58, 17.78], [-2.49, 1.79, 17.78], [-1.91, 3.58, 17.78], [-4.39, 1.79, 17.78], [-0.01, 0.9, 19.32], [-2.5, 4.48, 19.32], [-1.9, 0.89, 19.32], [-4.39, 4.47, 19.33], [-0.01, 3.59, 20.88], [-2.5, 1.8, 20.84], [-1.91, 3.59, 20.89], [-4.39, 1.77, 20.9], [-14.89, 0.9, 22.42], [-2.53, 4.52, 22.41], [-1.86, 0.9, 22.37], [-4.41, 4.46, 22.43], [-0.08, 3.61, 23.95], [-2.47, 1.89, 23.76], [-1.98, 3.63, 23.94], [-4.29, 1.76, 23.94], [-10.05, 0.73, 7.12], [-12.53, 4.64, 7.12], [-11.81, 0.9, 6.95], [-14.29, 4.48, 6.95], [-9.94, 3.57, 8.43], [-12.43, 1.8, 8.44], [-11.84, 3.58, 8.47], [-14.32, 1.79, 8.47], [-9.95, 0.89, 10.05], [-12.44, 4.48, 10.05], [-11.85, 0.91, 10.03], [-14.34, 4.47, 10.03], [-9.95, 3.58, 11.58], [-12.44, 1.79, 11.58], [-11.85, 3.58, 11.58], [-14.33, 1.79, 11.58], [-9.95, 0.9, 13.13], [-12.44, 4.48, 13.13], [-11.85, 0.9, 13.13], [-14.34, 4.48, 13.13], [-9.95, 3.58, 14.68], [-12.44, 1.79, 14.68], [-11.85, 3.58, 14.68], [-14.34, 1.79, 14.68], [-9.95, 0.9, 16.23], [-12.44, 4.48, 16.23], [-11.85, 0.9, 16.23], [-14.34, 4.48, 16.23], [-9.95, 3.58, 17.78], [-12.44, 1.79, 17.78], [-11.85, 3.58, 17.78], [-14.34, 1.79, 17.78], [-9.95, 0.89, 19.32], [-12.44, 4.48, 19.33], [-11.85, 0.9, 19.33], [-14.34, 4.48, 19.33], [-9.95, 3.57, 20.84], [-12.44, 1.81, 20.87], [-11.85, 3.6, 20.9], [-14.33, 1.81, 20.87], [-9.99, 0.85, 22.41], [-12.45, 4.52, 22.46], [-11.87, 0.91, 22.43], [-14.34, 4.5, 22.44], [-9.93, 3.48, 23.76], [-12.41, 1.89, 23.95], [-11.75, 3.61, 23.94], [-14.29, 1.89, 23.89], [-5.14, 4.07, 36.21], [-1.41, 1.3, 36.21], [-3.27, 2.68, 36.25], [-3.27, 1.36, 34.19], [-3.27, 4.0, 34.18], [-1.41, 5.37, 34.22], [-1.41, 4.04, 32.17], [-5.14, 1.32, 32.17], [-3.27, 2.68, 32.15], [-3.25, 1.37, 30.14], [-3.29, 4.01, 30.13], [-1.42, 5.37, 30.15], [-1.44, 4.07, 28.13], [-1.42, 1.36, 28.08], [-3.27, 2.7, 27.97], [-3.37, 1.36, 25.95], [-3.18, 4.0, 25.84], [-1.43, 0.15, 26.13], [-8.86, 4.07, 36.21], [-5.14, 1.3, 36.21], [-7.0, 2.68, 36.25], [-7.0, 1.36, 34.19], [-7.0, 4.0, 34.18], [-5.13, 5.37, 34.22], [-5.14, 4.04, 32.17], [-8.86, 1.32, 32.17], [-7.0, 2.68, 32.15], [-7.01, 1.35, 30.15], [-7.0, 4.0, 30.1], [-5.12, 0.01, 30.16], [-5.12, 4.02, 28.07], [-5.1, 1.31, 28.16], [-7.0, 2.62, 28.06], [-7.0, 1.08, 26.22], [-7.02, 3.79, 25.97], [-5.11, 5.22, 26.13], [-12.59, 4.07, 36.21], [-8.87, 1.3, 36.21], [-10.73, 2.68, 36.25], [-10.73, 1.36, 34.19], [-10.73, 4.0, 34.18], [-8.86, 5.37, 34.22], [-8.87, 4.04, 32.17], [-12.59, 1.32, 32.17], [-10.73, 2.68, 32.15], [-10.75, 1.35, 30.13], [-10.71, 3.99, 30.14], [-8.87, 5.37, 30.15], [-8.88, 4.0, 28.08], [-8.89, 1.3, 28.14], [-10.73, 2.66, 27.97], [-10.64, 1.37, 25.84], [-10.82, 4.01, 25.95], [-8.88, 5.22, 26.14], [-1.41, 4.07, 36.21], [-12.59, 1.3, 36.21], [-14.46, 2.68, 36.25], [-14.46, 1.36, 34.19], [-14.46, 4.0, 34.18], [-12.59, 5.37, 34.22], [-12.59, 4.04, 32.17], [-1.41, 1.32, 32.17], [-14.46, 2.68, 32.15], [-14.45, 1.36, 30.1], [-14.46, 4.01, 30.15], [-12.58, 5.36, 30.16], [-12.56, 4.05, 28.16], [-12.58, 1.35, 28.07], [-14.46, 2.75, 28.05], [-14.47, 1.58, 25.97], [-14.45, 4.28, 26.22], [-12.57, 0.14, 26.13]], "relaxed_positions_A": [[-5.07, 0.73, 7.12], [-7.56, 4.64, 7.12], [-6.84, 0.9, 6.95], [-9.32, 4.48, 6.95], [-4.97, 3.57, 8.43], [-7.46, 1.8, 8.44], [-6.87, 3.58, 8.47], [-9.35, 1.79, 8.47], [-4.98, 0.89, 10.05], [-7.47, 4.48, 10.05], [-6.88, 0.91, 10.03], [-9.37, 4.47, 10.03], [-4.98, 3.58, 11.58], [-7.47, 1.79, 11.58], [-6.88, 3.58, 11.58], [-9.36, 1.79, 11.58], [-4.98, 0.9, 13.13], [-7.47, 4.48, 13.13], [-6.88, 0.9, 13.13], [-9.36, 4.48, 13.13], [-4.98, 3.58, 14.68], [-7.47, 1.79, 14.68], [-6.88, 3.58, 14.68], [-9.36, 1.79, 14.68], [-4.98, 0.9, 16.23], [-7.47, 4.48, 16.23], [-6.88, 0.9, 16.23], [-9.36, 4.48, 16.23], [-4.98, 3.58, 17.78], [-7.47, 1.79, 17.78], [-6.88, 3.58, 17.78], [-9.36, 1.79, 17.78], [-4.98, 0.89, 19.34], [-7.46, 4.47, 19.33], [-6.88, 0.89, 19.34], [-9.36, 4.47, 19.33], [-4.98, 3.56, 20.88], [-7.47, 1.77, 20.89], [-6.87, 3.56, 20.87], [-9.37, 1.78, 20.89], [-4.99, 0.85, 22.48], [-7.43, 4.46, 22.43], [-6.88, 0.87, 22.45], [-9.31, 4.47, 22.39], [-4.94, 3.48, 23.96], [-7.52, 1.74, 23.99], [-6.82, 3.46, 23.88], [-9.4, 1.74, 23.96], [-0.1, 0.73, 7.12], [-2.59, 4.64, 7.12], [-1.86, 0.9, 6.95], [-4.35, 4.48, 6.95], [-14.91, 3.57, 8.43], [-2.48, 1.8, 8.44], [-1.89, 3.58, 8.47], [-4.38, 1.79, 8.47], [-0.01, 0.89, 10.05], [-2.49, 4.48, 10.05], [-1.91, 0.91, 10.03], [-4.39, 4.47, 10.03], [-0.01, 3.58, 11.58], [-2.49, 1.79, 11.58], [-1.9, 3.58, 11.58], [-4.39, 1.79, 11.58], [-0.01, 0.9, 13.13], [-2.49, 4.48, 13.13], [-1.91, 0.9, 13.13], [-4.39, 4.48, 13.13], [-0.01, 3.58, 14.68], [-2.49, 1.79, 14.68], [-1.91, 3.58, 14.68], [-4.39, 1.79, 14.68], [-0.01, 0.9, 16.23], [-2.49, 4.48, 16.23], [-1.91, 0.9, 16.23], [-4.39, 4.48, 16.23], [-0.01, 3.58, 17.78], [-2.49, 1.79, 17.78], [-1.91, 3.58, 17.78], [-4.39, 1.79, 17.78], [-0.01, 0.9, 19.33], [-2.49, 4.48, 19.33], [-1.9, 0.9, 19.33], [-4.39, 4.47, 19.34], [-0.01, 3.6, 20.89], [-2.5, 1.8, 20.86], [-1.91, 3.59, 20.89], [-4.39, 1.77, 20.9], [-14.89, 0.91, 22.43], [-2.52, 4.51, 22.43], [-1.86, 0.9, 22.39], [-4.4, 4.45, 22.44], [-0.06, 3.63, 23.99], [-2.46, 1.9, 23.8], [-1.95, 3.63, 23.96], [-4.28, 1.75, 23.94], [-10.05, 0.73, 7.12], [-12.53, 4.64, 7.12], [-11.81, 0.9, 6.95], [-14.29, 4.48, 6.95], [-9.94, 3.57, 8.43], [-12.43, 1.8, 8.44], [-11.84, 3.58, 8.47], [-14.32, 1.79, 8.47], [-9.95, 0.89, 10.05], [-12.44, 4.48, 10.05], [-11.85, 0.91, 10.03], [-14.34, 4.47, 10.03], [-9.95, 3.58, 11.58], [-12.44, 1.79, 11.58], [-11.85, 3.58, 11.58], [-14.33, 1.79, 11.58], [-9.95, 0.9, 13.13], [-12.44, 4.48, 13.13], [-11.85, 0.9, 13.13], [-14.34, 4.48, 13.13], [-9.95, 3.58, 14.68], [-12.44, 1.79, 14.68], [-11.85, 3.58, 14.68], [-14.34, 1.79, 14.68], [-9.95, 0.9, 16.23], [-12.44, 4.48, 16.23], [-11.85, 0.9, 16.23], [-14.34, 4.48, 16.23], [-9.95, 3.58, 17.78], [-12.44, 1.79, 17.78], [-11.85, 3.58, 17.78], [-14.34, 1.79, 17.78], [-9.95, 0.89, 19.33], [-12.44, 4.48, 19.34], [-11.85, 0.9, 19.34], [-14.34, 4.48, 19.34], [-9.95, 3.57, 20.86], [-12.44, 1.81, 20.88], [-11.85, 3.6, 20.9], [-14.33, 1.81, 20.87], [-9.98, 0.86, 22.43], [-12.45, 4.52, 22.48], [-11.86, 0.92, 22.44], [-14.34, 4.5, 22.45], [-9.92, 3.48, 23.8], [-12.4, 1.89, 23.96], [-11.74, 3.62, 23.94], [-14.28, 1.91, 23.88], [-5.14, 4.07, 36.26], [-1.41, 1.3, 36.26], [-3.28, 2.69, 36.3], [-3.28, 1.36, 34.24], [-3.28, 4.01, 34.24], [-1.41, 5.37, 34.28], [-1.41, 4.04, 32.22], [-5.14, 1.32, 32.22], [-3.28, 2.68, 32.21], [-3.26, 1.37, 30.19], [-3.29, 4.02, 30.17], [-1.42, 5.39, 30.18], [-1.45, 4.06, 28.17], [-1.43, 1.35, 28.1], [-3.28, 2.69, 28.07], [-3.34, 1.39, 26.01], [-3.2, 4.02, 25.86], [-1.44, 0.14, 26.16], [-8.87, 4.07, 36.26], [-5.14, 1.3, 36.26], [-7.01, 2.69, 36.3], [-7.0, 1.36, 34.24], [-7.01, 4.01, 34.24], [-5.14, 5.37, 34.28], [-5.14, 4.04, 32.22], [-8.87, 1.32, 32.22], [-7.01, 2.68, 32.21], [-7.02, 1.35, 30.19], [-7.0, 4.01, 30.14], [-5.14, -0.0, 30.19], [-5.11, 4.03, 28.07], [-5.11, 1.33, 28.21], [-7.01, 2.66, 28.1], [-7.0, 1.1, 26.28], [-7.01, 3.81, 25.95], [-5.1, 5.25, 26.15], [-12.6, 4.07, 36.26], [-8.87, 1.3, 36.26], [-10.74, 2.69, 36.3], [-10.73, 1.36, 34.24], [-10.73, 4.01, 34.24], [-8.87, 5.37, 34.28], [-8.87, 4.04, 32.22], [-12.6, 1.32, 32.22], [-10.73, 2.68, 32.21], [-10.74, 1.34, 30.17], [-10.72, 4.0, 30.19], [-8.87, 5.35, 30.18], [-8.89, 4.01, 28.1], [-8.91, 1.31, 28.17], [-10.74, 2.67, 28.06], [-10.66, 1.35, 25.86], [-10.8, 3.98, 26.01], [-8.89, 5.23, 26.16], [-1.41, 4.07, 36.26], [-12.6, 1.3, 36.26], [-14.46, 2.69, 36.3], [-14.46, 1.36, 34.24], [-14.46, 4.01, 34.24], [-12.6, 5.37, 34.28], [-12.6, 4.04, 32.22], [-1.41, 1.32, 32.22], [-14.46, 2.68, 32.21], [-14.45, 1.36, 30.14], [-14.48, 4.02, 30.19], [-12.6, 5.37, 30.19], [-12.57, 4.04, 28.21], [-12.57, 1.34, 28.07], [-14.46, 2.7, 28.1], [-14.47, 1.56, 25.95], [-14.46, 4.27, 26.28], [-12.55, 0.11, 26.15]], "largest_force_eV_per_A": 0.075}, "run_times": ["structure search with the learned potential PET-MAD and D3 (216 atoms): 907 s on 16 vCPUs (AMD EPYC).", "r²SCAN+rVV10 potentials and edges of a bulk crystal in our DFT code (4 atoms): 4 s on 16 vCPUs (AMD EPYC).", "HSE06 band edges of a bulk crystal in our DFT code (4 atoms): 8 s on 16 vCPUs (Intel Xeon).", "r²SCAN+rVV10 relaxation of a slab in our DFT code, 3 runs (72 to 216 atoms): 119 to 598 s each on 16 vCPUs (AMD EPYC, Intel Xeon).", "r²SCAN+rVV10 single point of a slab in our DFT code, 3 runs (72 to 216 atoms): 32 to 316 s each on 16 vCPUs (AMD EPYC)."]}